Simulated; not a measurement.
{"material": "Cmcm InVO₄(010) on R-3m KLaO₂(0001)", "family": "junctions of semiconductors and insulators", "design": {"substrate": "KLaO2", "film": "InVO4", "fit": 1}, "method": "One abrupt interface between two stoichiometric slabs in vacuum, at 0 K, with the film strained to the substrate. Indices are on the axes of each space group's standard setting. Each crystal was relaxed beforehand in r²SCAN+rVV10 in VASP. The learned potential PET-MAD ranked its faces and endings, and with D3 chose the arrangement, and but for magnetic metals and some other magnets set the film's thinning and inner displacements and each slab's far face, which DFT holds as they are. r²SCAN+rVV10 in our DFT code (PAW, 480 eV, dipole correction) relaxed up to 6 Å on each side of the interface, and the same atoms of each slab alone, for up to three pairs of endings. The values are those of the pair with the highest work of separation less the cost of its two cuts, which is the potential's less what the bare slabs gain in DFT. Band edges are those of the unstrained bulk crystals in HSE06, plus any spin–orbit shift from r²SCAN in VASP, lined up by the atoms' potentials in each slab's middle, and followed to the interface along any field there.", "check_against_measurements": {"summary": "The valence offsets were compared with published measurements on 103 pairs, whatever face was measured, and the conduction offsets on 40, many of them derived from measured gaps. They were 0.91 and 0.93 eV off (root mean square). Half of the valence offsets were within 0.38 eV, but 19 missed by over 1 eV, and the worst by 3.9 eV. Sorted afterwards, those with a face that is said to be made neutral by a partly filled plane, or with a warning of a field, did no better than predicting no change, and those with a gap of over 6 eV were about 1.2 eV off. The work and the dipole are unchecked. About a fifth of the library was added after this comparison: most of its magnets, ordered alloys and semimetals, every crystal of over 24 atoms, and those with Pr, Nd or a noble gas.", "properties": {"valence offset": {"bar": "missed, with a mean error in a change of 0.92 eV, against a bar of 0.35 and 1.76 for predicting no change", "least_change_taken_as_resolved": "0.95 eV"}, "conduction offset": {"bar": "missed, with a mean error in a change of 0.70 eV, against a bar of 0.35 and 1.42 for predicting no change", "least_change_taken_as_resolved": "0.95 eV"}}}, "known_limit": "Our DFT code often warns that a k-mesh, which is shifted off Γ, lacks the crystal's symmetry. For 107 bulk crystals with that warning, the HSE06 gaps were within 0.1 eV of VASP's. Its effect on the slabs is untested.", "warnings": ["Nothing tests how far the two crystals would react in time, or whether this interface could be grown. Other faces, endings or oxygen contents can give very different values."], "caution": "Some of these results are doubtful; see the notes after them.", "substrate": {"formula": "KLaO2", "space_group": "R-3m", "lattice_lengths_A": [3.703, 3.703, 18.497], "face": "(0001)", "cells_in_the_ending": 2, "outer_planes_before_relaxing": "K, O₂ at 1.9 Å", "on_the_relaxed_bare_face": "each element's outermost atom lies at a depth of 0.0 Å for K, 1.5 Å for O and 2.7 Å for La", "hse06_gap_eV": 5.13, "r2scan_rvv10_gap_without_spin_orbit_coupling_eV": 4.18, "spin_orbit_coupling_included": true, "bare_ionisation_energy_eV": 2.53, "bare_electron_affinity_eV": -2.6}, "film": {"formula": "InVO4", "space_group": "Cmcm", "lattice_lengths_A": [5.751, 8.446, 6.621], "face": "(010)", "cells_in_the_ending": 1, "outer_planes_before_relaxing": "O₂, V at 0.9 Å, In₂O₂ at 2.0 Å, O₂ at 2.3 Å", "on_the_relaxed_bare_face": "each element's outermost atom lies at a depth of 0.0 Å for O, 1.0 Å for V and 2.1 Å for In", "note": "The lattice lengths are the unstrained crystal's, and the bare levels the strained film's.", "hse06_gap_eV": 4.65, "r2scan_rvv10_gap_without_spin_orbit_coupling_eV": 3.53, "spin_orbit_coupling_included": true, "bare_ionisation_energy_eV": 9.86, "bare_electron_affinity_eV": 5.21}, "fit": "2 cells of InVO₄(010) on 6 of KLaO₂(0001), with [001] along [1-100], in 71.3 Å² and 192 atoms; the film is strained by −3.1% and −3.4% in the plane and +4.1% along its normal", "values": {"valence_offset_eV": -3.69, "conduction_offset_eV": -4.18, "work_of_separation_J_per_m2": 0.4, "shortest_distance_across_A": 2.68, "interface_dipole_eV": 3.64, "alignment": "staggered (type II), with the lower conduction edge in InVO₄ and the higher valence edge in KLaO₂"}, "standard_errors": {"valence_offset_eV": 0.2, "conduction_offset_eV": 0.2, "interface_dipole_eV": 0.2}, "definitions": {"valence_offset_eV": "The film's valence edge less the substrate's.", "conduction_offset_eV": "The film's conduction edge less the substrate's.", "work_of_separation_J_per_m2": "The energy to part the interface into two relaxed slabs, with the film still strained.", "shortest_distance_across_A": "The shortest distance between an atom of the substrate and one of the film.", "interface_dipole_eV": "How far joining raises the film's levels against the substrate's, from where a common vacuum level puts them.", "standard_errors": "Rough allowances for tied endings, a field in a slab, charge in r²SCAN's bands or a semimetal's gap on the k-mesh. They aren't statistical, and leave out the method's own error."}, "search": ["the learned potential PET-MAD, with D3's dispersion, relaxed 32 placings, and has a work of separation of 0.99 J/m² for this one", "KLaO₂(0001) is made neutral by a partly filled outer plane, and ends, before relaxing and in 2 cells of its face, in K, O₂ at 1.9 Å", "InVO₄ ends, before relaxing and in one cell of its face, in O₂, V at 0.9 Å, In₂O₂ at 2.0 Å, O₂ at 2.3 Å"], "other_endings": [], "bonding": "shortest distance across 2.68 Å (O–K, the film's atom first); contacts within 1.17 times their covalent radii and 0.7 Å of both atoms' shortest: O–K 5.6 per nm² at 2.68–2.89 Å", "structure": {"cell_A": [[-5.555, -3.207, 0.0], [5.555, -9.621, 0.0], [0.0, 0.0, 56.0]], "symbols": "K O O La La O O K K O O La La O O K K O O La La O O K K O O La La O O K K O O La La O O K K O O La La O O K K O O La La O O K K O O La La O O K K O O La La O O K O O V O O In In O O V O O O O V O O In In O O V O O O O V O O In In O O V O O O O V O O In In O O V O O O O V O O In In O O V O O O O V O O In In O O V O O O O V O O In In O O V O O O O V O O In In O O V O O O O V O O In In O O V O O O O V O O In In O O V O O", "substrate_atoms": 72, "positions_from_the_learned_potential_A": [[-0.17, -6.51, 6.87], [-1.79, -7.45, 8.63], [-0.11, -4.34, 8.43], [1.86, -5.34, 9.57], [-1.87, -5.35, 9.81], [0.04, -6.39, 10.95], [1.79, -3.24, 10.87], [-0.0, -4.28, 12.77], [-1.85, -7.48, 12.77], [-1.85, -5.35, 14.66], [1.85, -5.35, 14.66], [-3.7, -6.41, 15.86], [-0.0, -6.41, 15.86], [0.0, -4.28, 17.05], [-1.85, -7.48, 17.05], [1.85, -5.35, 18.94], [-1.85, -5.35, 18.94], [-0.03, -6.42, 20.66], [-3.65, -6.38, 20.76], [-1.87, -7.48, 22.08], [0.0, -4.27, 21.89], [1.79, -5.39, 22.99], [-1.74, -5.31, 23.15], [0.21, -6.42, 24.92], [-2.02, -3.3, 6.87], [-3.65, -4.24, 8.63], [3.59, -10.75, 8.43], [0.0, -2.13, 9.57], [1.84, -11.76, 9.81], [-1.81, -3.18, 10.95], [-0.06, -0.04, 10.87], [-1.85, -1.07, 12.77], [-3.7, -4.28, 12.77], [-3.7, -2.14, 14.66], [-0.0, -2.14, 14.66], [-5.55, -3.21, 15.86], [-1.85, -3.21, 15.86], [-1.85, -1.07, 17.05], [-3.7, -4.28, 17.05], [-0.0, -2.14, 18.94], [-3.7, -2.14, 18.94], [-1.89, -3.22, 20.69], [0.05, -12.79, 20.76], [-3.71, -4.28, 22.1], [3.71, -10.68, 21.9], [-0.06, -2.17, 22.98], [1.93, -11.69, 23.16], [-1.7, -3.15, 25.0], [1.69, -9.72, 6.87], [0.06, -10.66, 8.63], [1.74, -7.55, 8.43], [3.71, -8.55, 9.57], [-0.02, -8.56, 9.81], [1.89, -9.6, 10.95], [3.64, -6.45, 10.87], [1.85, -7.48, 12.77], [-0.0, -10.69, 12.77], [-0.0, -8.55, 14.66], [3.7, -8.55, 14.66], [-1.85, -9.62, 15.86], [1.85, -9.62, 15.86], [1.85, -7.48, 17.05], [0.0, -10.69, 17.05], [3.7, -8.55, 18.94], [-0.0, -8.55, 18.94], [1.82, -9.64, 20.67], [-1.8, -9.58, 20.74], [-0.01, -10.69, 22.09], [1.86, -7.47, 21.84], [3.63, -8.57, 22.98], [0.1, -8.47, 23.11], [1.91, -9.37, 24.96], [-0.37, -2.84, 49.13], [-2.68, -4.19, 49.07], [-1.51, -3.5, 48.2], [-0.76, -4.75, 47.06], [-2.23, -2.22, 47.07], [4.02, -9.92, 46.7], [1.31, -11.49, 46.71], [-4.99, -3.85, 46.62], [-3.55, -6.34, 46.61], [-4.27, -5.09, 45.56], [0.13, -2.55, 44.58], [-3.12, -4.42, 44.58], [3.87, -10.02, 44.58], [1.48, -11.39, 44.58], [2.67, -10.71, 43.66], [-2.2, -2.3, 42.61], [-0.8, -4.67, 42.62], [-0.11, -2.69, 42.41], [-2.89, -4.29, 42.4], [-3.58, -6.28, 42.2], [-4.97, -3.91, 42.2], [-0.11, -12.31, 41.13], [4.27, -9.73, 40.15], [1.06, -11.68, 40.15], [-0.33, -2.87, 40.27], [-2.67, -4.12, 40.27], [-1.5, -3.49, 39.29], [-0.81, -4.71, 38.22], [-2.19, -2.27, 38.22], [4.06, -9.9, 38.01], [1.28, -11.51, 38.01], [-4.97, -3.87, 37.8], [-3.58, -6.31, 37.8], [-4.28, -5.09, 36.73], [0.11, -2.52, 35.75], [-3.1, -4.47, 35.75], [3.84, -10.08, 35.87], [1.49, -11.33, 35.87], [2.67, -10.71, 34.89], [-2.2, -2.3, 33.82], [-0.8, -4.67, 33.83], [-0.11, -2.69, 33.62], [-2.89, -4.29, 33.61], [-3.58, -6.28, 33.41], [-4.97, -3.91, 33.41], [-0.11, -12.31, 32.38], [4.25, -9.78, 31.43], [1.08, -11.62, 31.43], [-0.34, -2.81, 31.4], [-2.66, -4.16, 31.4], [-1.5, -3.48, 30.44], [-0.78, -4.74, 29.36], [-2.22, -2.24, 29.34], [4.08, -9.88, 29.37], [1.24, -11.52, 29.36], [-5.02, -3.82, 28.87], [-3.54, -6.36, 28.96], [-4.26, -5.12, 27.82], [0.17, -2.64, 26.91], [-3.05, -4.47, 26.95], [2.41, -7.65, 49.13], [0.1, -9.0, 49.07], [1.27, -8.31, 48.2], [2.01, -9.56, 47.06], [0.55, -7.03, 47.07], [1.25, -5.11, 46.7], [-1.46, -6.68, 46.71], [-2.22, -8.66, 46.62], [-0.78, -11.15, 46.61], [-1.5, -9.9, 45.56], [2.91, -7.36, 44.58], [-0.34, -9.23, 44.58], [1.09, -5.21, 44.58], [-1.3, -6.58, 44.58], [-0.11, -5.89, 43.66], [0.58, -7.11, 42.61], [1.98, -9.48, 42.62], [2.67, -7.5, 42.41], [-0.11, -9.1, 42.4], [-0.8, -11.09, 42.2], [-2.19, -8.72, 42.2], [-2.89, -7.5, 41.13], [1.5, -4.92, 40.15], [-1.71, -6.87, 40.15], [2.45, -7.68, 40.27], [0.11, -8.93, 40.27], [1.28, -8.3, 39.29], [1.97, -9.52, 38.22], [0.59, -7.08, 38.22], [1.28, -5.09, 38.01], [-1.5, -6.7, 38.01], [-2.19, -8.68, 37.8], [-0.81, -11.12, 37.8], [-1.5, -9.9, 36.73], [2.89, -7.33, 35.75], [-0.32, -9.28, 35.75], [1.06, -5.27, 35.87], [-1.28, -6.52, 35.87], [-0.11, -5.9, 34.89], [0.58, -7.11, 33.82], [1.98, -9.48, 33.83], [2.67, -7.5, 33.62], [-0.11, -9.1, 33.61], [-0.8, -11.09, 33.41], [-2.19, -8.72, 33.41], [-2.88, -7.5, 32.39], [1.48, -4.99, 31.46], [-1.68, -6.82, 31.45], [2.44, -7.63, 31.4], [0.12, -8.98, 31.4], [1.28, -8.3, 30.44], [1.99, -9.54, 29.32], [0.56, -7.06, 29.34], [1.31, -5.08, 29.4], [-1.53, -6.72, 29.4], [-2.24, -8.63, 28.84], [-0.77, -11.18, 28.78], [-1.52, -9.88, 27.7], [2.85, -7.33, 26.8], [-0.36, -9.16, 26.81]], "relaxed_positions_A": [[-0.17, -6.51, 6.87], [-1.79, -7.45, 8.63], [-0.11, -4.34, 8.43], [1.86, -5.34, 9.57], [-1.87, -5.35, 9.81], [0.04, -6.39, 10.95], [1.79, -3.24, 10.87], [0.0, -4.28, 12.77], [-1.85, -7.48, 12.77], [-1.85, -5.35, 14.66], [1.85, -5.35, 14.66], [-3.7, -6.41, 15.86], [0.0, -6.41, 15.86], [0.0, -4.28, 17.05], [-1.85, -7.48, 17.05], [1.85, -5.35, 18.94], [-1.85, -5.35, 18.94], [-0.05, -6.44, 20.74], [-3.64, -6.38, 20.86], [-1.85, -7.49, 22.17], [0.01, -4.28, 21.91], [1.77, -5.41, 23.05], [-1.7, -5.3, 23.24], [0.33, -6.39, 24.98], [-2.02, -3.3, 6.87], [-3.65, -4.24, 8.63], [3.59, -10.75, 8.43], [0.0, -2.13, 9.57], [1.84, -11.76, 9.81], [-1.81, -3.18, 10.95], [-0.06, -0.04, 10.87], [-1.85, -1.07, 12.77], [-3.7, -4.28, 12.77], [-3.7, -2.14, 14.66], [0.0, -2.14, 14.66], [-5.55, -3.21, 15.86], [-1.85, -3.21, 15.86], [-1.85, -1.07, 17.05], [-3.7, -4.28, 17.05], [0.0, -2.14, 18.94], [-3.7, -2.14, 18.94], [-1.91, -3.24, 20.77], [0.06, -12.79, 20.87], [-3.71, -4.28, 22.19], [3.71, -10.69, 21.93], [-0.07, -2.19, 23.04], [1.96, -11.68, 23.26], [-1.67, -3.17, 24.99], [1.69, -9.72, 6.87], [0.06, -10.66, 8.63], [1.74, -7.55, 8.43], [3.71, -8.55, 9.57], [-0.02, -8.56, 9.81], [1.89, -9.6, 10.95], [3.64, -6.45, 10.87], [1.85, -7.48, 12.77], [0.0, -10.69, 12.77], [0.0, -8.55, 14.66], [3.7, -8.55, 14.66], [-1.85, -9.62, 15.86], [1.85, -9.62, 15.86], [1.85, -7.48, 17.05], [0.0, -10.69, 17.05], [3.7, -8.55, 18.94], [0.0, -8.55, 18.94], [1.81, -9.66, 20.75], [-1.78, -9.59, 20.84], [-0.01, -10.7, 22.18], [1.86, -7.48, 21.87], [3.62, -8.59, 23.06], [0.14, -8.46, 23.21], [1.95, -9.39, 25.0], [-0.37, -2.84, 49.06], [-2.69, -4.19, 49.0], [-1.51, -3.5, 48.14], [-0.77, -4.75, 46.99], [-2.24, -2.22, 47.0], [4.02, -9.92, 46.63], [1.31, -11.48, 46.64], [-5.0, -3.84, 46.55], [-3.56, -6.34, 46.55], [-4.28, -5.09, 45.49], [0.12, -2.55, 44.51], [-3.13, -4.42, 44.51], [3.86, -10.02, 44.51], [1.47, -11.39, 44.51], [2.66, -10.7, 43.59], [-2.2, -2.3, 42.54], [-0.81, -4.67, 42.55], [-0.12, -2.68, 42.34], [-2.89, -4.29, 42.33], [-3.58, -6.28, 42.13], [-4.98, -3.91, 42.13], [-0.12, -12.31, 41.06], [4.27, -9.73, 40.08], [1.06, -11.68, 40.08], [-0.33, -2.86, 40.2], [-2.68, -4.12, 40.2], [-1.5, -3.49, 39.22], [-0.81, -4.71, 38.15], [-2.2, -2.26, 38.15], [4.05, -9.9, 37.94], [1.27, -11.51, 37.94], [-4.97, -3.87, 37.73], [-3.59, -6.31, 37.73], [-4.28, -5.09, 36.66], [0.1, -2.51, 35.69], [-3.11, -4.47, 35.68], [3.83, -10.08, 35.81], [1.49, -11.33, 35.8], [2.66, -10.7, 34.82], [-2.2, -2.3, 33.75], [-0.81, -4.67, 33.76], [-0.12, -2.68, 33.55], [-2.89, -4.29, 33.55], [-3.58, -6.28, 33.34], [-4.98, -3.91, 33.34], [-0.12, -12.31, 32.29], [4.23, -9.78, 31.37], [1.07, -11.62, 31.36], [-0.35, -2.81, 31.37], [-2.67, -4.16, 31.37], [-1.51, -3.48, 30.4], [-0.79, -4.71, 29.32], [-2.23, -2.25, 29.31], [4.07, -9.87, 29.28], [1.22, -11.51, 29.26], [-5.03, -3.82, 28.82], [-3.55, -6.33, 28.95], [-4.27, -5.12, 27.77], [0.14, -2.67, 26.89], [-3.08, -4.49, 26.87], [2.4, -7.65, 49.06], [0.09, -9.0, 49.0], [1.26, -8.31, 48.14], [2.01, -9.56, 46.99], [0.54, -7.03, 47.0], [1.24, -5.11, 46.63], [-1.47, -6.67, 46.64], [-2.22, -8.66, 46.55], [-0.78, -11.15, 46.55], [-1.5, -9.9, 45.49], [2.9, -7.36, 44.51], [-0.35, -9.23, 44.51], [1.08, -5.21, 44.51], [-1.3, -6.58, 44.51], [-0.11, -5.89, 43.59], [0.58, -7.11, 42.54], [1.97, -9.48, 42.55], [2.66, -7.49, 42.34], [-0.12, -9.1, 42.33], [-0.81, -11.09, 42.13], [-2.2, -8.72, 42.13], [-2.89, -7.5, 41.06], [1.49, -4.92, 40.08], [-1.72, -6.87, 40.08], [2.45, -7.67, 40.2], [0.1, -8.93, 40.2], [1.27, -8.3, 39.22], [1.96, -9.52, 38.15], [0.58, -7.08, 38.15], [1.27, -5.09, 37.94], [-1.5, -6.69, 37.94], [-2.2, -8.68, 37.73], [-0.81, -11.12, 37.73], [-1.5, -9.9, 36.66], [2.88, -7.33, 35.69], [-0.33, -9.28, 35.68], [1.06, -5.27, 35.81], [-1.29, -6.52, 35.8], [-0.12, -5.89, 34.82], [0.58, -7.11, 33.75], [1.97, -9.48, 33.76], [2.66, -7.49, 33.55], [-0.12, -9.1, 33.55], [-0.81, -11.09, 33.34], [-2.2, -8.72, 33.34], [-2.89, -7.5, 32.3], [1.46, -4.99, 31.38], [-1.68, -6.82, 31.39], [2.44, -7.62, 31.37], [0.11, -8.97, 31.37], [1.27, -8.29, 30.4], [1.97, -9.52, 29.29], [0.57, -7.06, 29.3], [1.31, -5.07, 29.29], [-1.53, -6.71, 29.3], [-2.24, -8.62, 28.76], [-0.8, -11.16, 28.73], [-1.53, -9.88, 27.63], [2.83, -7.3, 26.72], [-0.34, -9.19, 26.75]], "largest_force_eV_per_A": 0.067}, "notes_on_the_results": {"warnings": ["Alone, the slab of KLaO₂ has states deep in its gap, as a face that isn't fully reconstructed does. Its bare levels, the dipole and the work may therefore be far from a real surface's, and so may the line-up where the crystals hardly bond.", "Alone, the slab of InVO₄ has states deep in its gap, as a face that isn't fully reconstructed does. Its bare levels, the dipole and the work may therefore be far from a real surface's, and so may the line-up where the crystals hardly bond.", "In r²SCAN's narrower gaps the two crystals' bands overlap, so charge that passes between them may make the offsets too small.", "Alone, the slab of InVO₄ has rearranged, moving an atom of O by 1.3 Å. Its bare levels are that slab's, and the work is measured against it."]}, "run_times": ["structure search with the learned potential PET-MAD and D3 (192 atoms): 471 s on 16 vCPUs (AMD EPYC).", "r²SCAN+rVV10 potentials and edges of a bulk crystal in our DFT code, 2 runs (4 to 12 atoms): 4 to 9 s each on 16 vCPUs (AMD EPYC).", "HSE06 band edges of a bulk crystal in our DFT code, 2 runs (4 to 12 atoms): 6 to 11 s each on 16 vCPUs (AMD EPYC, Intel Xeon).", "r²SCAN+rVV10 relaxation of a slab in our DFT code, 3 runs (72 to 192 atoms): 83 to 1,878 s each on 16 vCPUs (AMD EPYC, Intel Xeon).", "r²SCAN+rVV10 single point of a slab in our DFT code, 3 runs (72 to 192 atoms): 44 to 246 s each on 16 vCPUs (AMD EPYC, Intel Xeon)."]}